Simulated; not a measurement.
{"material": "P6/mmm SrAg₅(10-10) on C2/c SrGa₄O₇(100)", "family": "metals on semiconductors and insulators", "design": {"substrate": "SrGa4O7", "film": "SrAg5", "fit": 1}, "method": "One abrupt interface between two stoichiometric slabs in vacuum, at 0 K, with the film strained to the substrate. Indices are on the axes of each space group's standard setting. Each crystal was relaxed beforehand in r²SCAN+rVV10 in VASP. The learned potential PET-MAD ranked its faces and endings, and with D3 chose the arrangement, and but for magnetic metals and some other magnets set the film's thinning and inner displacements and each slab's far face, which DFT holds as they are. r²SCAN+rVV10 in our DFT code (PAW, 480 eV, dipole correction) relaxed up to 6 Å on each side of the interface, and the same atoms of each slab alone, for up to three pairs of endings. The values are those of the pair with the highest work of separation less the cost of its two cuts, which is the potential's less what the bare slabs gain in DFT. Band edges are those of the unstrained bulk crystals in HSE06, plus any spin–orbit shift from r²SCAN in VASP, lined up by the atoms' potentials in each slab's middle, and followed to the interface along any field there.", "check_against_measurements": {"summary": "The barriers were compared with published measurements on 249 pairs, whatever face was measured and with a pair's two barriers related by its measured gap, and were 0.45 eV off for electrons and 0.53 for holes (root mean square), with the largest misses on wide gaps. Their differences between two substrates under one metal beat predicting none, though for electrons only narrowly without the gaps of over 5 eV, but those between two metals on one substrate didn't: they were 0.44 eV off against 0.38, though 70% of those measured at 0.2 eV or more had the right sign. The works were compared with those of 62 pairs, mostly from liquid drops on ceramics or glass and then raised by 28% (the median by which the solid metals' calculated surface energies exceed their liquids' measured surface tensions), and were 0.76 J/m² too high on average, most of all on nitrides, SiC and diamond, and their differences were worse than predicting none (1.04 against 0.54 J/m²). The dipole is unchecked. Where two metals' barriers were calculated to differ by 0.65 eV or more, the measured difference was typically a third of that, so a ranking of metals is the calculation's, and may not hold in real contacts. The 25 electron barriers that were calculated at 0.6 eV or less, with 1.5 eV or more for holes, were 0.5 eV too low on average. About a fifth of the library was added after this comparison: most of its magnets, ordered alloys and semimetals, every crystal of over 24 atoms, and those with Pr, Nd or a noble gas. Eleven electron barriers with those metals, seven of them Cr's, were then 0.77 eV off, or 0.43 without Cr on BN, which was 2.2 eV too low. Three more were stopped unfinished.", "properties": {"electron barrier": {"bar": "missed, with an error in a change of substrate of 0.63 eV, against a bar of 0.40 and 1.31 for predicting no change", "least_change_taken_as_resolved": "0.65 eV"}, "hole barrier": {"bar": "missed, with an error in a change of substrate of 0.80 eV, against a bar of 0.40 and 1.71 for predicting no change", "least_change_taken_as_resolved": "0.8 eV"}}, "failed": {"a barrier's change between two metals on one substrate": "an error of 0.44 eV, against a bar of 0.40 and 0.38 for predicting no change", "work of separation": "an error in a change of 1.04 J/m², against a bar of 0.45 and 0.54 for predicting no change"}}, "known_limit": "Against measurements of liquid metals on crystals with a gap, this method's works of separation did worse than predicting no change. They are those of ideal, clean faces, and can be many times the measured ones, above all on diamond, SiC and nitrides.", "warnings": ["Nothing tests how far the two crystals would react in time, or whether this interface could be grown. Other faces, endings or oxygen contents can give very different values."], "substrate": {"formula": "SrGa4O7", "space_group": "C2/c", "lattice_lengths_A": [13.459, 9.214, 5.705], "face": "(100)", "cells_in_the_ending": 1, "outer_planes_before_relaxing": "Ga₂O₄, Ga₂O₂ at 0.8 Å, Ga₂O₂ at 2.7 Å", "on_the_relaxed_bare_face": "each element's outermost atom lies at a depth of 0.0 Å for O, 0.4 Å for Ga and 4.9 Å for Sr", "hse06_gap_eV": 4.37, "r2scan_rvv10_gap_without_spin_orbit_coupling_eV": 3.16, "spin_orbit_coupling_included": true, "bare_ionisation_energy_eV": 8.58, "bare_electron_affinity_eV": 4.2}, "film": {"formula": "SrAg5", "space_group": "P6/mmm", "lattice_lengths_A": [5.697, 5.697, 4.548], "face": "(10-10)", "cells_in_the_ending": 1, "outer_planes_before_relaxing": "SrAg, Ag at 1.6 Å, Ag₂ at 2.5 Å", "on_the_relaxed_bare_face": "each element's outermost atom lies at a depth of 0.0 Å for Ag and 0.0 Å for Sr", "note": "The lattice lengths are the unstrained crystal's, and the bare levels the strained film's.", "bare_work_function_eV": 3.08}, "fit": "2 cells of SrAg₅(10-10) on 1 of SrGa₄O₇(100), with [1-210] along [001], in 52.6 Å² and 108 atoms; the film is strained by +1.3% and +0.1% in the plane and −0.6% along its normal", "values": {"electron_barrier_eV": 0.99, "hole_barrier_eV": 3.38, "work_of_separation_J_per_m2": 2.45, "shortest_distance_across_A": 2.35, "interface_dipole_eV": -2.11}, "standard_errors": {}, "definitions": {"electron_barrier_eV": "The substrate's conduction edge less the Fermi level.", "hole_barrier_eV": "The Fermi level less the substrate's valence edge.", "work_of_separation_J_per_m2": "The energy to part the interface into two relaxed slabs, with the film still strained.", "shortest_distance_across_A": "The shortest distance between an atom of the substrate and one of the film.", "interface_dipole_eV": "How far joining raises the film's levels against the substrate's, from where a common vacuum level puts them."}, "search": ["the learned potential PET-MAD, with D3's dispersion, relaxed 48 placings of 6 pairs of endings, and has a work of separation of 2.46 J/m² for this one", "SrGa₄O₇ ends, before relaxing and in one cell of its face, in Ga₂O₄, Ga₂O₂ at 0.8 Å, Ga₂O₂ at 2.7 Å", "SrAg₅ ends, before relaxing and in one cell of its face, in SrAg, Ag at 1.6 Å, Ag₂ at 2.5 Å"], "other_endings": ["in the same DFT with SrAg₅ ending in Ag, Ag₂ at 0.8 Å, Ag at 1.6 Å, which ranks 1.09 J/m² behind: electron barrier 1.92 eV, hole barrier 2.45 eV, dipole −1.97 eV and work of separation 1.36 J/m², with a bare work function of 4.16 eV for SrAg₅ and Ag–O nearest across (its joined cell's furthest atom, of Ag, moved 0.46 Å)"], "bonding": "shortest distance across 2.35 Å (Ag–O, the film's atom first); contacts within 1.17 times their covalent radii and 0.7 Å of both atoms' shortest: Ag–O 1.9 per nm² at 2.35 Å, Sr–O 11.4 per nm² at 2.36–2.97 Å, Ag–Ga 3.8 per nm² at 2.52–2.58 Å, Sr–Ga 1.9 per nm² at 2.99 Å", "structure": {"cell_A": [[5.705, 0.0, 0.0], [0.0, 9.214, 0.0], [0.0, 0.0, 46.08]], "symbols": "Sr Sr O O O O Ga Ga O O Ga Ga O O O O Ga Ga O O Ga Ga O O Sr Sr O O O O Ga Ga O O Ga Ga O O O O Ga Ga O O Ga Ga O O Sr Sr O O O O Ga Ga O O Ga Ga O O O O Ga Ga O O Ga Ga O O Ag Ag Ag Ag Sr Ag Ag Ag Ag Ag Sr Ag Ag Ag Ag Ag Sr Ag Ag Ag Ag Ag Sr Ag Ag Ag Ag Ag Sr Ag Ag Ag Ag Ag Sr Ag", "substrate_atoms": 72, "positions_from_the_learned_potential_A": [[5.21, 7.0, 7.11], [2.35, 2.21, 7.11], [4.0, 9.19, 6.78], [1.14, 0.02, 6.78], [0.57, 5.06, 8.04], [3.42, 4.14, 8.04], [2.52, 8.66, 7.88], [5.36, 0.55, 7.88], [2.92, 6.91, 8.06], [0.07, 2.3, 8.07], [2.23, 5.38, 8.74], [5.08, 3.83, 8.74], [0.17, 8.38, 9.03], [3.03, 0.83, 9.02], [2.02, 5.16, 10.57], [4.87, 4.06, 10.57], [0.3, 8.4, 10.85], [3.15, 0.81, 10.85], [5.37, 6.83, 11.55], [2.52, 2.38, 11.55], [0.36, 5.19, 11.5], [3.21, 4.03, 11.5], [1.96, 8.78, 11.53], [4.82, 0.44, 11.53], [0.63, 1.73, 13.04], [3.49, 7.49, 13.04], [0.63, 4.28, 13.04], [3.49, 4.94, 13.04], [2.16, 0.44, 14.55], [5.01, 8.78, 14.55], [3.89, 4.05, 14.59], [1.03, 5.16, 14.59], [4.53, 2.37, 14.6], [1.68, 6.84, 14.6], [3.82, 0.81, 15.22], [0.97, 8.4, 15.22], [2.22, 4.02, 15.48], [5.07, 5.2, 15.48], [3.72, 0.59, 17.08], [0.87, 8.62, 17.08], [2.13, 3.79, 17.34], [4.98, 5.42, 17.34], [1.41, 2.24, 17.95], [4.27, 6.98, 17.95], [2.06, 0.56, 17.97], [4.91, 8.66, 17.97], [3.79, 4.17, 18.01], [0.93, 5.04, 18.01], [2.46, 6.34, 19.52], [5.31, 2.88, 19.52], [2.46, 8.88, 19.52], [5.31, 0.33, 19.52], [3.97, 5.02, 21.0], [1.17, 4.15, 21.01], [0.04, 8.65, 21.04], [2.9, 0.57, 21.04], [0.64, 6.96, 21.05], [3.53, 2.24, 21.16], [5.65, 5.39, 21.61], [2.8, 3.8, 21.76], [4.11, 8.71, 22.0], [1.25, 0.51, 21.99], [5.53, 5.06, 23.41], [2.71, 3.95, 23.66], [4.0, 8.36, 23.81], [1.12, 0.67, 23.82], [3.2, 6.77, 24.16], [0.68, 2.23, 24.64], [3.97, 5.15, 24.51], [0.95, 4.08, 24.53], [0.0, 8.55, 24.5], [2.76, 0.25, 24.66], [2.37, 2.45, 39.3], [3.75, 4.76, 38.59], [0.99, 4.76, 38.59], [5.22, 2.45, 37.98], [2.37, 2.45, 36.21], [5.22, 4.75, 36.22], [5.22, 2.45, 34.61], [0.94, 4.75, 33.79], [3.8, 4.76, 33.8], [2.37, 2.45, 32.98], [5.22, 2.45, 31.34], [2.37, 4.75, 31.34], [2.3, 2.45, 29.65], [3.77, 4.67, 28.9], [0.93, 4.83, 28.96], [5.4, 2.44, 28.22], [2.79, 2.28, 26.07], [5.29, 4.72, 26.62], [2.37, 7.06, 39.3], [3.75, 0.15, 38.59], [0.99, 0.15, 38.59], [5.22, 7.06, 37.98], [2.37, 7.06, 36.21], [5.22, 0.15, 36.22], [5.22, 7.06, 34.61], [0.94, 0.15, 33.79], [3.8, 0.15, 33.8], [2.37, 7.06, 32.98], [5.22, 7.06, 31.34], [2.37, 0.15, 31.34], [2.41, 7.05, 29.64], [3.75, 0.22, 28.92], [0.91, 0.06, 28.96], [4.97, 7.06, 28.17], [1.75, 7.3, 25.94], [5.19, 0.22, 26.6]], "relaxed_positions_A": [[5.21, 7.0, 7.11], [2.35, 2.21, 7.11], [4.0, 9.19, 6.78], [1.14, 0.02, 6.78], [0.57, 5.06, 8.04], [3.42, 4.14, 8.04], [2.52, 8.66, 7.88], [5.36, 0.55, 7.88], [2.92, 6.91, 8.06], [0.07, 2.3, 8.07], [2.23, 5.38, 8.74], [5.08, 3.83, 8.74], [0.17, 8.38, 9.03], [3.03, 0.83, 9.02], [2.02, 5.16, 10.57], [4.87, 4.06, 10.57], [0.3, 8.4, 10.85], [3.15, 0.81, 10.85], [5.37, 6.83, 11.55], [2.52, 2.38, 11.55], [0.36, 5.19, 11.5], [3.21, 4.03, 11.5], [1.96, 8.78, 11.53], [4.82, 0.44, 11.53], [0.63, 1.73, 13.04], [3.49, 7.49, 13.04], [0.63, 4.28, 13.04], [3.49, 4.94, 13.04], [2.16, 0.44, 14.55], [5.01, 8.78, 14.55], [3.89, 4.05, 14.59], [1.03, 5.16, 14.59], [4.53, 2.37, 14.6], [1.68, 6.84, 14.6], [3.82, 0.81, 15.22], [0.97, 8.4, 15.22], [2.22, 4.02, 15.48], [5.07, 5.2, 15.48], [3.72, 0.59, 17.08], [0.87, 8.62, 17.08], [2.13, 3.79, 17.34], [4.98, 5.42, 17.34], [1.41, 2.24, 17.95], [4.27, 6.98, 17.95], [2.06, 0.56, 17.97], [4.91, 8.66, 17.97], [3.79, 4.17, 18.01], [0.93, 5.04, 18.01], [2.46, 6.34, 19.52], [5.31, 2.88, 19.52], [2.46, 8.88, 19.52], [5.31, 0.33, 19.52], [3.98, 5.01, 20.97], [1.17, 4.18, 20.97], [0.03, 8.65, 21.04], [2.89, 0.57, 21.04], [0.61, 6.96, 21.03], [3.5, 2.25, 21.1], [5.64, 5.39, 21.61], [2.79, 3.8, 21.74], [4.11, 8.73, 21.99], [1.25, 0.51, 21.99], [5.51, 5.04, 23.4], [2.69, 3.93, 23.62], [4.0, 8.35, 23.8], [1.12, 0.68, 23.83], [3.2, 6.76, 24.12], [0.68, 2.22, 24.65], [3.94, 5.11, 24.5], [0.96, 4.1, 24.54], [-0.0, 8.55, 24.49], [2.76, 0.25, 24.66], [2.36, 2.45, 39.32], [3.75, 4.75, 38.6], [0.98, 4.75, 38.6], [5.22, 2.45, 37.99], [2.37, 2.45, 36.22], [5.22, 4.75, 36.24], [5.22, 2.45, 34.63], [0.94, 4.75, 33.81], [3.79, 4.75, 33.81], [2.36, 2.45, 32.99], [5.22, 2.45, 31.36], [2.36, 4.75, 31.36], [2.29, 2.45, 29.65], [3.79, 4.66, 28.93], [0.94, 4.85, 28.95], [5.42, 2.44, 28.21], [2.78, 2.28, 26.08], [5.26, 4.72, 26.61], [2.36, 7.06, 39.32], [3.75, 0.15, 38.6], [0.98, 0.15, 38.6], [5.22, 7.06, 37.99], [2.37, 7.05, 36.22], [5.22, 0.15, 36.24], [5.22, 7.05, 34.63], [0.94, 0.14, 33.81], [3.79, 0.15, 33.81], [2.36, 7.05, 32.99], [5.22, 7.05, 31.36], [2.36, 0.14, 31.36], [2.43, 7.06, 29.63], [3.78, 0.23, 28.94], [0.92, 0.06, 28.96], [4.97, 7.06, 28.15], [1.74, 7.25, 25.91], [5.19, 0.21, 26.61]], "largest_force_eV_per_A": 0.066}, "run_times": ["structure search with the learned potential PET-MAD and D3 (108 atoms): 496 s on 16 vCPUs (AMD EPYC).", "r²SCAN+rVV10 potentials and edges of a bulk crystal in our DFT code (24 atoms): 7 s on 16 vCPUs (AMD EPYC).", "HSE06 band edges of a bulk crystal in our DFT code (24 atoms): 18 s on 60 vCPUs (AMD EPYC).", "r²SCAN+rVV10 relaxation of a slab in our DFT code, 5 runs (36 to 108 atoms): 32 to 323 s each on 16 vCPUs (AMD EPYC).", "r²SCAN+rVV10 single point of a slab in our DFT code, 5 runs (36 to 108 atoms): 29 to 260 s each on 16 vCPUs (AMD EPYC)."]}